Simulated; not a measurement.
{"material": "Pm-3m TbMg(111) on P-3m1 La₂O₃(0001)", "family": "metals on semiconductors and insulators", "design": {"substrate": "La2O3", "film": "TbMg", "fit": 1}, "method": "One abrupt interface between two stoichiometric slabs in vacuum, at 0 K, with the film strained to the substrate. Indices are on the axes of each space group's standard setting. Each crystal was relaxed beforehand in r²SCAN+rVV10 in VASP. The learned potential PET-MAD ranked its faces and endings, and with D3 chose the arrangement, and but for magnetic metals and some other magnets set the film's thinning and inner displacements and each slab's far face, which DFT holds as they are. r²SCAN+rVV10 in our DFT code (PAW, 480 eV, dipole correction) relaxed up to 6 Å on each side of the interface, and the same atoms of each slab alone, for up to three pairs of endings. The values are those of the pair with the highest work of separation less the cost of its two cuts, which is the potential's less what the bare slabs gain in DFT. Band edges are those of the unstrained bulk crystals in HSE06, plus any spin–orbit shift from r²SCAN in VASP, lined up by the atoms' potentials in each slab's middle, and followed to the interface along any field there.", "check_against_measurements": {"summary": "The barriers were compared with published measurements on 249 pairs, whatever face was measured and with a pair's two barriers related by its measured gap, and were 0.45 eV off for electrons and 0.53 for holes (root mean square), with the largest misses on wide gaps. Their differences between two substrates under one metal beat predicting none, though for electrons only narrowly without the gaps of over 5 eV, but those between two metals on one substrate didn't: they were 0.44 eV off against 0.38, though 70% of those measured at 0.2 eV or more had the right sign. The works were compared with those of 62 pairs, mostly from liquid drops on ceramics or glass and then raised by 28% (the median by which the solid metals' calculated surface energies exceed their liquids' measured surface tensions), and were 0.76 J/m² too high on average, most of all on nitrides, SiC and diamond, and their differences were worse than predicting none (1.04 against 0.54 J/m²). The dipole is unchecked. Where two metals' barriers were calculated to differ by 0.65 eV or more, the measured difference was typically a third of that, so a ranking of metals is the calculation's, and may not hold in real contacts. The 25 electron barriers that were calculated at 0.6 eV or less, with 1.5 eV or more for holes, were 0.5 eV too low on average. About a fifth of the library was added after this comparison: most of its magnets, ordered alloys and semimetals, every crystal of over 24 atoms, and those with Pr, Nd or a noble gas. Eleven electron barriers with those metals, seven of them Cr's, were then 0.77 eV off, or 0.43 without Cr on BN, which was 2.2 eV too low. Three more were stopped unfinished.", "properties": {"electron barrier": {"bar": "missed, with an error in a change of substrate of 0.63 eV, against a bar of 0.40 and 1.31 for predicting no change", "least_change_taken_as_resolved": "0.65 eV"}, "hole barrier": {"bar": "missed, with an error in a change of substrate of 0.80 eV, against a bar of 0.40 and 1.71 for predicting no change", "least_change_taken_as_resolved": "0.8 eV"}}, "failed": {"a barrier's change between two metals on one substrate": "an error of 0.44 eV, against a bar of 0.40 and 0.38 for predicting no change", "work of separation": "an error in a change of 1.04 J/m², against a bar of 0.45 and 0.54 for predicting no change"}}, "known_limit": "Against measurements of liquid metals on crystals with a gap, this method's works of separation did worse than predicting no change. They are those of ideal, clean faces, and can be many times the measured ones, above all on diamond, SiC and nitrides. Where our DFT code holds a lanthanide's 4f shell in the core, it uses pslibrary's PAW files with an added f projector. That projector was set by agreement with VASP, so a repeat in VASP isn't wholly independent.", "warnings": ["The 4f electrons of Tb are held in the core, as for a trivalent atom, by pslibrary's PAW files with an added f projector that was set by agreement with VASP.", "Nothing tests how far the two crystals would react in time, or whether this interface could be grown. Other faces, endings or oxygen contents can give very different values."], "caution": "Some of these results are doubtful; see the notes after them.", "substrate": {"formula": "La2O3", "space_group": "P-3m1", "lattice_lengths_A": [3.924, 3.924, 6.077], "face": "(0001)", "cells_in_the_ending": 1, "outer_planes_before_relaxing": "O, La at 0.7 Å, O at 2.1 Å", "on_the_relaxed_bare_face": "each element's outermost atom lies at a depth of 0.0 Å for O and 0.6 Å for La", "hse06_gap_eV": 5.27, "r2scan_rvv10_gap_without_spin_orbit_coupling_eV": 4.18, "spin_orbit_coupling_included": true, "bare_ionisation_energy_eV": 6.37, "bare_electron_affinity_eV": 1.09}, "film": {"formula": "TbMg", "space_group": "Pm-3m", "lattice_lengths_A": [3.788, 3.788, 3.788], "face": "(111)", "cells_in_the_ending": 1, "outer_planes_before_relaxing": "Tb, Mg at 1.1 Å, Tb at 2.2 Å", "on_the_relaxed_bare_face": "each element's outermost atom lies at a depth of 0.0 Å for Tb and 1.1 Å for Mg", "note": "The lattice lengths are the unstrained crystal's, and the bare levels the strained film's.", "bare_work_function_eV": 2.63}, "fit": "4 cells of TbMg(111) on 7 of La₂O₃(0001), with [01-1] along [5-4-10], in 93.3 Å² and 153 atoms; the film is strained by −3.1% and −3.1% in the plane and +0.9% along its normal", "values": {"electron_barrier_eV": 1.12, "hole_barrier_eV": 4.15, "work_of_separation_J_per_m2": 1.31, "shortest_distance_across_A": 2.06, "interface_dipole_eV": 0.42}, "standard_errors": {"work_of_separation_J_per_m2": 0.09, "electron_barrier_eV": 0.14, "hole_barrier_eV": 0.14, "interface_dipole_eV": 0.61, "shortest_distance_across_A": 0.01}, "definitions": {"electron_barrier_eV": "The substrate's conduction edge less the Fermi level.", "hole_barrier_eV": "The Fermi level less the substrate's valence edge.", "work_of_separation_J_per_m2": "The energy to part the interface into two relaxed slabs, with the film still strained.", "shortest_distance_across_A": "The shortest distance between an atom of the substrate and one of the film.", "interface_dipole_eV": "How far joining raises the film's levels against the substrate's, from where a common vacuum level puts them.", "standard_errors": "Rough allowances for tied endings, a field in a slab, charge in r²SCAN's bands or a semimetal's gap on the k-mesh. They aren't statistical, and leave out the method's own error."}, "search": ["the learned potential PET-MAD, with D3's dispersion, relaxed 32 placings of 2 pairs of endings, and has a work of separation of 1.40 J/m² for this one", "La₂O₃ ends, before relaxing and in one cell of its face, in O, La at 0.7 Å, O at 2.1 Å", "TbMg ends, before relaxing and in one cell of its face, in Tb, Mg at 1.1 Å, Tb at 2.2 Å", "the potential has no spin, and was given Y in place of Tb"], "other_endings": ["in the same DFT with TbMg ending in Mg, Tb at 1.1 Å, Mg at 2.2 Å, which ranks 0.17 J/m² behind: electron barrier 0.85 eV, hole barrier 4.42 eV, dipole +1.63 eV and work of separation 1.13 J/m², with a bare work function of 3.57 eV for TbMg and Mg–O nearest across (its joined cell's furthest atom, of Mg, moved 2.36 Å; less sure, for a rearranged joined cell and a rearranged bare slab)", "another pair of endings ties with the first, in this ranking or in the potential's alone, so its values could have come first"], "bonding": "shortest distance across 2.06 Å (Mg–O, the film's atom first); contacts within 1.17 times their covalent radii and 0.7 Å of both atoms' shortest: Mg–O 1.1 per nm² at 2.06 Å, Tb–O 4.3 per nm² at 2.16–2.17 Å, Mg–La 1.1 per nm² at 3.95 Å", "structure": {"cell_A": [[-1.962, 10.195, 0.0], [-7.848, -6.797, 0.0], [0.0, 0.0, 44.8]], "symbols": "O La O La O O La O La O O La O La O O La O La O O La O La O O La O La O O La O La O O La O La O O La O La O O La O La O O La O La O O La O La O O La O La O O La O La O O La O La O O La O La O O La O La O O La O La O O La O La O O La O La O O La O La O Mg Tb Mg Tb Mg Tb Mg Tb Mg Tb Mg Tb Mg Tb Mg Tb Mg Tb Mg Tb Mg Tb Mg Tb Mg Tb Mg Tb Mg Tb Mg Tb Mg Tb Mg Tb Mg Tb Mg Tb Mg Tb Mg Tb Mg Tb Mg Tb", "substrate_atoms": 105, "positions_from_the_learned_potential_A": [[-5.89, -1.14, 6.92], [-3.93, -2.27, 7.55], [-5.88, -3.39, 9.08], [-5.89, -1.13, 10.58], [-3.92, -2.26, 11.25], [-5.89, -1.13, 13.02], [-3.92, -2.27, 13.67], [-5.89, -3.4, 15.16], [-5.89, -1.13, 16.65], [-3.92, -2.27, 17.31], [-5.87, -1.18, 19.1], [-3.92, -2.31, 19.75], [-5.93, -3.46, 21.52], [-5.85, -1.2, 22.8], [-3.97, -2.49, 23.79], [-7.85, 2.26, 6.92], [-5.89, 1.13, 7.55], [-7.85, 0.01, 9.08], [-7.85, 2.26, 10.58], [-5.88, 1.13, 11.25], [-7.85, 2.27, 13.02], [-5.89, 1.13, 13.67], [-7.85, 0.0, 15.16], [-7.85, 2.27, 16.65], [-5.89, 1.13, 17.31], [-7.84, 2.23, 19.12], [-5.93, 1.06, 19.72], [-7.5, -0.03, 21.4], [-7.79, 2.08, 22.82], [-5.59, 1.15, 23.69], [-3.93, 2.26, 6.92], [-1.96, 1.13, 7.55], [-3.92, 0.01, 9.08], [-3.93, 2.26, 10.58], [-1.96, 1.13, 11.25], [-3.92, 2.27, 13.02], [-1.96, 1.13, 13.67], [-3.92, 0.0, 15.16], [-3.92, 2.27, 16.65], [-1.96, 1.13, 17.31], [-3.92, 2.24, 19.49], [-1.85, 1.09, 19.74], [-3.98, -0.33, 21.48], [-3.88, 2.25, 22.4], [-1.99, 1.13, 23.06], [-5.89, 5.66, 6.92], [-3.93, 4.53, 7.55], [-5.88, 3.4, 9.08], [-5.89, 5.66, 10.58], [-3.92, 4.53, 11.25], [-5.89, 5.66, 13.02], [-3.92, 4.53, 13.67], [-5.89, 3.4, 15.16], [-5.89, 5.66, 16.65], [-3.92, 4.53, 17.31], [-5.91, 5.64, 19.09], [-3.94, 4.6, 19.7], [-6.1, 3.35, 21.5], [-5.96, 5.47, 22.8], [-3.95, 4.34, 23.53], [-7.85, -4.53, 6.92], [-7.85, 4.53, 7.55], [-7.85, -6.79, 9.08], [-7.85, -4.53, 10.58], [-7.85, 4.53, 11.25], [-7.85, -4.53, 13.02], [-7.85, 4.53, 13.67], [0.0, 0.0, 15.16], [-7.85, -4.53, 16.65], [-7.85, 4.53, 17.31], [-7.85, -4.46, 19.08], [-7.89, 4.51, 19.73], [-7.78, -6.55, 21.08], [-7.91, -4.48, 22.72], [-8.29, 4.23, 23.78], [-1.96, 5.66, 6.92], [-7.85, -2.27, 7.55], [-1.96, 3.4, 9.08], [-1.96, 5.66, 10.58], [-7.85, -2.26, 11.25], [-1.96, 5.66, 13.02], [-7.85, -2.27, 13.67], [-1.96, 3.4, 15.16], [-1.96, 5.66, 16.65], [-7.85, -2.27, 17.31], [-1.97, 5.74, 19.2], [-7.86, -2.23, 19.72], [-1.88, 3.58, 21.36], [-2.13, 5.63, 22.69], [-7.96, -2.14, 23.71], [-1.96, -1.14, 6.92], [-1.96, 7.92, 7.55], [-3.92, 6.8, 9.08], [-1.96, -1.13, 10.58], [-1.96, 7.93, 11.25], [-1.96, -1.13, 13.02], [-1.96, 7.93, 13.67], [-3.92, 6.8, 15.16], [-1.96, -1.13, 16.65], [-1.96, 7.93, 17.31], [-1.96, -1.17, 19.17], [-1.95, 8.02, 19.81], [-4.28, 6.47, 21.43], [-2.08, -1.14, 22.94], [-2.05, 7.95, 22.54], [-1.7, 2.38, 37.88], [-6.6, -3.85, 36.82], [-9.54, 3.52, 35.97], [-1.7, 2.39, 34.78], [-6.6, -3.84, 33.6], [-9.55, 3.52, 32.55], [-1.7, 2.39, 31.45], [-6.64, -3.89, 30.44], [-9.53, 3.53, 28.98], [-1.92, 2.65, 27.91], [-6.58, -3.85, 27.43], [-9.0, 3.89, 25.77], [-6.6, 4.08, 37.88], [-3.66, 4.65, 36.82], [-4.64, 1.82, 35.97], [-6.6, 4.09, 34.78], [-3.66, 4.66, 33.6], [-4.64, 1.82, 32.55], [-6.6, 4.09, 31.45], [-3.65, 4.66, 30.37], [-4.64, 1.8, 29.3], [-6.26, 4.12, 27.96], [-3.79, 4.56, 25.6], [-5.12, 1.29, 25.77], [-2.68, 7.48, 37.88], [-7.58, 1.25, 36.82], [-8.56, -1.58, 35.97], [-2.68, 7.49, 34.78], [-7.58, 1.26, 33.6], [-8.56, -1.57, 32.55], [-2.68, 7.49, 31.45], [-7.62, 1.3, 30.33], [-8.5, -1.57, 29.26], [-2.87, 7.09, 27.85], [-7.82, 1.3, 27.15], [-8.1, -1.73, 25.8], [-5.62, -1.01, 37.88], [-2.68, -0.45, 36.82], [-5.62, 6.92, 35.97], [-5.62, -1.01, 34.78], [-2.68, -0.44, 33.6], [-5.62, 6.92, 32.55], [-5.62, -1.01, 31.45], [-2.61, -0.44, 30.27], [-5.7, 6.94, 29.31], [-5.58, -0.94, 28.23], [-2.39, -0.36, 26.99], [-4.01, -2.82, 25.9]], "relaxed_positions_A": [[-5.89, -1.14, 6.92], [-3.93, -2.27, 7.55], [-5.88, -3.39, 9.08], [-5.89, -1.13, 10.58], [-3.92, -2.26, 11.25], [-5.89, -1.13, 13.02], [-3.92, -2.27, 13.67], [-5.89, -3.4, 15.16], [-5.89, -1.13, 16.65], [-3.92, -2.27, 17.31], [-5.89, -1.19, 19.05], [-3.93, -2.31, 19.78], [-6.02, -3.44, 21.5], [-5.89, -1.17, 22.82], [-4.01, -2.46, 23.74], [-7.85, 2.26, 6.92], [-5.89, 1.13, 7.55], [-7.85, 0.01, 9.08], [-7.85, 2.26, 10.58], [-5.88, 1.13, 11.25], [-7.85, 2.27, 13.02], [-5.89, 1.13, 13.67], [-7.85, 0.0, 15.16], [-7.85, 2.27, 16.65], [-5.89, 1.13, 17.31], [-7.79, 2.22, 19.07], [-5.88, 1.04, 19.74], [-7.56, -0.03, 21.32], [-7.81, 2.11, 22.76], [-5.69, 1.14, 23.65], [-3.93, 2.26, 6.92], [-1.96, 1.13, 7.55], [-3.92, 0.01, 9.08], [-3.93, 2.26, 10.58], [-1.96, 1.13, 11.25], [-3.92, 2.27, 13.02], [-1.96, 1.13, 13.67], [-3.92, 0.0, 15.16], [-3.92, 2.27, 16.65], [-1.96, 1.13, 17.31], [-3.89, 2.26, 19.3], [-1.84, 1.09, 19.85], [-4.16, -0.32, 21.38], [-3.91, 2.28, 22.58], [-1.95, 1.08, 22.49], [-5.89, 5.66, 6.92], [-3.93, 4.53, 7.55], [-5.88, 3.4, 9.08], [-5.89, 5.66, 10.58], [-3.92, 4.53, 11.25], [-5.89, 5.66, 13.02], [-3.92, 4.53, 13.67], [-5.89, 3.4, 15.16], [-5.89, 5.66, 16.65], [-3.92, 4.53, 17.31], [-5.9, 5.64, 19.06], [-3.94, 4.58, 19.75], [-6.02, 3.32, 21.44], [-6.05, 5.49, 22.84], [-4.02, 4.43, 23.47], [-7.85, -4.53, 6.92], [-7.85, 4.53, 7.55], [-7.85, -6.79, 9.08], [-7.85, -4.53, 10.58], [-7.85, 4.53, 11.25], [-7.85, -4.53, 13.02], [-7.85, 4.53, 13.67], [0.0, 0.0, 15.16], [-7.85, -4.53, 16.65], [-7.85, 4.53, 17.31], [-7.87, -4.46, 19.09], [-7.89, 4.5, 19.74], [-7.67, -6.71, 20.89], [-7.95, -4.37, 22.81], [-8.25, 4.29, 23.6], [-1.96, 5.66, 6.92], [-7.85, -2.27, 7.55], [-1.96, 3.4, 9.08], [-1.96, 5.66, 10.58], [-7.85, -2.26, 11.25], [-1.96, 5.66, 13.02], [-7.85, -2.27, 13.67], [-1.96, 3.4, 15.16], [-1.96, 5.66, 16.65], [-7.85, -2.27, 17.31], [-1.99, 5.73, 19.15], [-7.88, -2.22, 19.75], [-1.92, 3.71, 21.36], [-2.16, 5.69, 22.74], [-8.01, -2.06, 23.68], [-1.96, -1.14, 6.92], [-1.96, 7.92, 7.55], [-3.92, 6.8, 9.08], [-1.96, -1.13, 10.58], [-1.96, 7.93, 11.25], [-1.96, -1.13, 13.02], [-1.96, 7.93, 13.67], [-3.92, 6.8, 15.16], [-1.96, -1.13, 16.65], [-1.96, 7.93, 17.31], [-1.98, -1.16, 19.16], [-1.92, 8.04, 19.83], [-4.36, 6.57, 21.4], [-2.11, -1.19, 22.94], [-2.08, 7.99, 22.48], [-1.72, 2.43, 37.83], [-6.62, -3.8, 36.77], [-9.56, 3.56, 35.92], [-1.72, 2.43, 34.72], [-6.62, -3.8, 33.54], [-9.56, 3.56, 32.5], [-1.72, 2.43, 31.39], [-6.66, -3.86, 30.42], [-9.55, 3.6, 28.9], [-2.05, 2.73, 27.79], [-6.63, -3.85, 27.45], [-8.81, 3.96, 25.68], [-6.62, 4.13, 37.83], [-3.68, 4.69, 36.77], [-4.66, 1.86, 35.92], [-6.62, 4.13, 34.72], [-3.68, 4.7, 33.54], [-4.66, 1.87, 32.5], [-6.62, 4.13, 31.39], [-3.65, 4.7, 30.36], [-4.68, 1.83, 29.3], [-6.21, 4.16, 27.92], [-3.88, 4.51, 25.53], [-5.26, 1.32, 25.77], [-2.7, 7.52, 37.83], [-7.6, 1.29, 36.77], [-8.58, -1.54, 35.92], [-2.7, 7.53, 34.72], [-7.6, 1.3, 33.54], [-8.58, -1.53, 32.5], [-2.7, 7.53, 31.39], [-7.66, 1.34, 30.31], [-8.52, -1.54, 29.22], [-2.97, 6.98, 27.69], [-7.93, 1.33, 27.2], [-8.1, -1.7, 25.81], [-5.64, -0.97, 37.83], [-2.7, -0.41, 36.77], [-5.64, 6.96, 35.92], [-5.64, -0.97, 34.72], [-2.7, -0.4, 33.54], [-5.64, 6.96, 32.5], [-5.64, -0.97, 31.39], [-2.6, -0.41, 30.17], [-5.73, 6.96, 29.3], [-5.57, -0.9, 28.23], [-2.29, -0.29, 26.78], [-4.09, -2.79, 25.88]], "largest_force_eV_per_A": 0.032}, "notes_on_the_results": {"warnings": ["The joined cell has rearranged, moving an atom of Mg in TbMg by 1.5 Å, and another search could end elsewhere."]}, "run_times": ["structure search with the learned potential PET-MAD and D3 (153 atoms): 207 s on 16 vCPUs (Intel Xeon).", "r²SCAN+rVV10 potentials and edges of a bulk crystal in our DFT code (5 atoms): 6 s on 16 vCPUs (AMD EPYC).", "HSE06 band edges of a bulk crystal in our DFT code (5 atoms): 7 s on 16 vCPUs (AMD EPYC).", "r²SCAN+rVV10 relaxation of a slab in our DFT code, 5 runs (48 to 153 atoms): 34 to 690 s each on 16 vCPUs (AMD EPYC).", "r²SCAN+rVV10 single point of a slab in our DFT code, 5 runs (48 to 153 atoms): 64 to 662 s each on 16 vCPUs (AMD EPYC, Intel Xeon)."]}